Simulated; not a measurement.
{"reaction": "Ru(C2H5)Cp(CO) + Si2H6 → Ru(C2H5)(SiH3)2Cp(CO)", "what": "Oxidative addition in the gas: the metal inserts into the Si–SiH3 bond of Si2H6.", "abbreviations": {"Cp": "cyclopentadienyl, C5H5"}, "about": "One reaction of two uncharged molecules in the gas. The first is a precursor for atomic layer or chemical vapour deposition, a fragment of one or the product of its earlier exchanges, and the other a co-reactant, etchant, by-product or radical that it may meet. Such reactions run where doses overlap, and are only analogues of those on a surface. The reaction was listed by rule, so the same pair may react faster in another way, and its molecules may never have been made. Each is taken as a monomer, though some, such as BH3 and many of Al's, dimerise. Formulas show which atoms are joined, and no multiple bonds.", "method": {"program": "PySCF 2.15.1, in Gaussian basis sets with density fitting. Elements beyond Kr have scalar-relativistic core potentials, and lighter ones no relativity.", "search": "The learned potential OrbMol-v2 searched each molecule's shapes, conformers and spins. It sought the path from random guesses with the bonds half made, and by drawing the free molecules together, and followed each saddle down on both sides. Isomers of one complex are taken to interconvert freely.", "structures": "The lowest few forms of each molecule and the lowest path's saddles were relaxed in ωB97X-D3(BJ), in def2-TZVP with def2-SVP on C and H. So were that path's intermediates, and the reactants' complex and the deepest one where the potential binds them by over 34 kJ/mol, in one whole spin. That functional also gave the harmonic vibrations (by finite differences), the dipoles, the Mayer bond orders and the Hirshfeld charges, whose free atoms are spherical, spin-restricted Hartree–Fock ones.", "energies": "Single points on those structures in def2-TZVPD, with no counterpoise correction. ωB97M-V is the main method, and each molecule has the spin that is lowest in it. Open shells are unrestricted, and so is a singlet saddle, pair's complex or molecule with a partly filled d shell, where ωB97X-D3(BJ) finds that lower. Those states were tested for stability only in that functional, from which the others start. The d⁰ molecules of Cr, Ru and Os were tested too, unless a doubt says otherwise, but are taken as open shells only where all four functionals prefer that by 8 kJ/mol or more, since exact exchange favours it. Other singlet molecules are restricted and untested. r²SCAN has no exact exchange, and usually puts barriers too low. Spin–orbit coupling is left out, but for the levels of free O, OH and halogen atoms, which are from separate first-order PBE0 runs in our DFT code.", "thermal_terms": "Ideal gases at 1 bar, of rigid rotors with unscaled harmonic vibrations, each in one conformer. The entropy of modes under about 100 cm⁻¹ is damped by Grimme's formula. All the methods share these terms.", "rates": "Transition-state theory from the free reactants over each saddle, with Eckart's tunnelling. That is in series with their meeting, as hard spheres 5 Å across, and with the products' parting, by detailed balance with such a meeting (or for a single product, with its falling apart at kT/h). They're forward rates, in the limit of high pressure, with any complex in a steady state. An error of 10 kJ/mol changes one eightfold at 300 °C. The shared entropies' error can be tenfold too, and isn't in the spread."}, "known_errors": ["Against measurements on small molecules, ωB97M-V missed three of our five marks. Its reaction enthalpies are off by 7 kJ/mol on average (8%) in 27 cases with no transition metal, which passed, and by 20 (24%) in 14 with one, which missed. Its 16 rates of abstraction are off threefold on average, which passed. Its 12 other rates are off twentyfold, and their changes between like cases by 106%, which missed. The worst are its only two of transition metals: Ti(NMe2)4 with NH3 is ten million times too slow, for no known reason, and Fe(CO)4 with H2, which changes spin, 20,000 times too fast. Its 20 activation energies are off by 7 kJ/mol (42%), which missed. In that order CCSD(T), which lacks that Ti case, is off by 6%, 16%, elevenfold, eightfold and 21%. Four more cases have no calculated rate. Nearly all the rates are of silanes and germanes, and none is of Mo, W, Ru, Rh or Ir, nor of an exchange between centres, a silylation, an addition to an oxo or a transfer of O.", "In 47 random cases with a rate, most of them small, a separate search from other random starts gave one over ten times higher in 1 (2%), by 300,000 times, and over ten times lower in 2.", "DFT refines only the potential's lowest saddle for a stage, unless that fails. "], "molecules": {"Ru(C2H5)Cp(CO)": {"spin": "singlet", "charges_e": ["Ru +0.29"], "dipole_D": 2.5, "symmetry_number": 1}, "Si2H6": {"spin": "singlet", "reacting_bonds": ["Si–Si 2.33 Å, order 0.95"], "charges_e": ["Si +0.20"], "dipole_D": 0.0, "symmetry_number": 6}, "Ru(C2H5)(SiH3)2Cp(CO)": {"spin": "singlet", "reacting_bonds": ["Ru–Si 2.39 Å, order 0.77", "Ru–Si 2.40 Å, order 0.77"], "charges_e": ["Ru +0.27"], "dipole_D": 4.39, "symmetry_number": 1}}, "the_parted_bond_in_the_product": "Si–Si 2.80 Å, order 0.21", "reaction_enthalpy_at_298_K_kJ_mol": {"ωB97M-V": -121.0, "PW6B95-D3(BJ)": -113.3, "PBE0-D3(BJ)": -116.9, "r²SCAN-D4": -112.6, "range": "8.4 kJ/mol, 7% of their mean size", "signs": "agree"}, "of_which_zero_point_kJ_mol": 17.8, "reaction_entropy_at_298_K_J_mol_K": -182.8, "ωB97M-V_reaction_free_energy_at_1_bar_kJ_mol": {"100 °C": -52.5, "200 °C": -33.8, "300 °C": -15.3, "400 °C": 3.2}, "paths": [{"whole_spin": "singlet", "tries": 208, "path": "The lowest found. A lower one may exist.", "stages": [{"saddle_between": "the reactants' complex and the product, by descents on the potential, whose saddle is like this one", "imaginary_mode_cm-1": "500i", "enthalpy_over_the_free_reactants_at_298_K_kJ_mol": {"ωB97M-V": 44.7, "PW6B95-D3(BJ)": 38.9, "PBE0-D3(BJ)": 38.1, "r²SCAN-D4": 38.2, "range": "6.6 kJ/mol, 17% of their mean size", "signs": "agree"}, "of_which_zero_point_kJ_mol": 8.2, "entropy_at_298_K_J_mol_K": -168.9, "parting": ["Si–Si 2.36 Å, order 0.84"], "forming": ["Ru–Si 2.75 Å, order 0.29", "Ru–Si 2.89 Å, order 0.22"], "charge_on_the_first_reactants_atoms_e": 0.08, "structure_Å": "Ru 0.00 0.00 0.00; C 0.47 -0.79 -1.92; H 1.56 -0.64 -2.06; H 0.31 -1.88 -1.93; C -0.27 -0.16 -3.11; H -1.35 -0.35 -3.06; H 0.09 -0.57 -4.07; H -0.13 0.93 -3.14; C 0.66 1.38 1.65; H 0.84 1.08 2.68; C 1.66 1.43 0.59; H 2.71 1.15 0.70; C 1.04 1.90 -0.58; H 1.51 2.02 -1.55; C -0.36 2.10 -0.29; H -1.10 2.49 -0.99; C -0.56 1.84 1.12; H -1.50 1.94 1.66; C -1.71 -0.57 -0.41; O -2.79 -0.81 -0.71; Si 1.34 -2.11 1.15; H 1.89 -1.30 0.03; H 2.23 -1.88 2.32; H 1.37 -3.53 0.72; Si -0.81 -1.85 2.07; H -1.23 -0.64 2.81; H -0.52 -2.85 3.15; H -1.93 -2.46 1.32"}], "lowest_complexes_found": [{"what": "the reactants' complex", "enthalpy_over_the_free_reactants_at_298_K_kJ_mol": {"ωB97M-V": -95.3, "PW6B95-D3(BJ)": -91.7, "PBE0-D3(BJ)": -103.6, "r²SCAN-D4": -104.7, "range": "13.0 kJ/mol, 13% of their mean size", "signs": "agree"}, "entropy_at_298_K_J_mol_K": -169.1, "parting": ["Si–Si 2.33 Å, order 0.94"], "forming": ["Ru–Si 3.78 Å, order 0.03", "Ru–Si 2.37 Å, order 0.77"], "other_bonds_between_the_two": ["Ru–H 1.60 Å, order 0.61"], "charge_on_the_first_reactants_atoms_e": 0.17}]}], "rates": {"°C": [100, 200, 300, 400], "log10_rate_constant_cm3_per_molecule_and_s": {"ωB97M-V": [-21.5, -20.1, -19.1, -18.4], "PW6B95-D3(BJ)": [-20.7, -19.4, -18.6, -18.0], "PBE0-D3(BJ)": [-20.6, -19.3, -18.5, -17.9], "r²SCAN-D4": [-20.6, -19.4, -18.5, -17.9], "range": [0.9, 0.8, 0.6, 0.5]}, "ωB97M-V_log10_chance_per_collision": [-12.0, -10.6, -9.7, -9.0], "ωB97M-V_limited_at_300_°C_by": "a saddle", "ωB97M-V_tunnelling_factor_at_the_highest_saddle": [1.2, 1.1, 1.1, 1.1]}, "doubts": ["A single product has to lose its energy in collisions, so at a reactor's low pressure the rate can be far lower, or the product may fall apart in another way."], "notes_on_the_results": {"doubts": ["In the product the parted bond is only 0.47 Å longer than it was, so some of it remains, as a bridge or as in a σ complex."]}, "run_times": ["search over shapes, conformers and spins, with the learned potential OrbMol-v2, 2 runs (8 to 20 atoms): 16 to 138 s each on 4 vCPUs (AMD EPYC, Intel Xeon).", "ωB97X-D3(BJ) relaxations and vibrations, and single points in four functionals, in PySCF (20 atoms): 1,433 s on 8 vCPUs (AMD EPYC).", "ωB97X-D3(BJ) relaxations and vibrations, and single points in four functionals, in PySCF (8 atoms): 60 s on 4 vCPUs (AMD EPYC).", "search over shapes, conformers and spins, with the learned potential OrbMol-v2 (28 atoms): 239 s on 16 vCPUs (AMD EPYC).", "ωB97X-D3(BJ) relaxations and vibrations, and single points in four functionals, in PySCF (28 atoms): 6,100 s on 16 vCPUs (AMD EPYC).", "search for a reaction's path, with the learned potential OrbMol-v2, 2 runs (28 atoms): 1,767 to 1,940 s each on 16 vCPUs (AMD EPYC, Intel Xeon).", "ωB97X-D3(BJ) saddle search and vibrations, and single points in four functionals, in PySCF (28 atoms): 2,807 s on 16 vCPUs (AMD EPYC).", "ωB97X-D3(BJ) relaxation of a complex, its vibrations, and single points in four functionals, in PySCF (28 atoms): 5,283 s on 16 vCPUs (AMD EPYC)."]}